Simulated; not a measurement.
{"material": "Fm-3m TaC(100) on I4/mmm La₂O₂Te(101)", "family": "metals on semiconductors and insulators", "design": {"substrate": "La2O2Te", "film": "TaC", "fit": 1}, "method": "One abrupt interface between two stoichiometric slabs in vacuum, at 0 K, with the film strained to the substrate. Indices are on the axes of each space group's standard setting. Each crystal was relaxed beforehand in r²SCAN+rVV10 in VASP. The learned potential PET-MAD ranked its faces and endings, and with D3 chose the arrangement, and but for magnetic metals and some other magnets set the film's thinning and inner displacements and each slab's far face, which DFT holds as they are. r²SCAN+rVV10 in our DFT code (PAW, 480 eV, dipole correction) relaxed up to 6 Å on each side of the interface, and the same atoms of each slab alone, for up to three pairs of endings. The values are those of the pair with the highest work of separation less the cost of its two cuts, which is the potential's less what the bare slabs gain in DFT. Band edges are those of the unstrained bulk crystals in HSE06, plus any spin–orbit shift from r²SCAN in VASP, lined up by the atoms' potentials in each slab's middle, and followed to the interface along any field there.", "check_against_measurements": {"summary": "The barriers were compared with published measurements on 249 pairs, whatever face was measured and with a pair's two barriers related by its measured gap, and were 0.45 eV off for electrons and 0.53 for holes (root mean square), with the largest misses on wide gaps. Their differences between two substrates under one metal beat predicting none, though for electrons only narrowly without the gaps of over 5 eV, but those between two metals on one substrate didn't: they were 0.44 eV off against 0.38, though 70% of those measured at 0.2 eV or more had the right sign. The works were compared with those of 62 pairs, mostly from liquid drops on ceramics or glass and then raised by 28% (the median by which the solid metals' calculated surface energies exceed their liquids' measured surface tensions), and were 0.76 J/m² too high on average, most of all on nitrides, SiC and diamond, and their differences were worse than predicting none (1.04 against 0.54 J/m²). The dipole is unchecked. Where two metals' barriers were calculated to differ by 0.65 eV or more, the measured difference was typically a third of that, so a ranking of metals is the calculation's, and may not hold in real contacts. The 25 electron barriers that were calculated at 0.6 eV or less, with 1.5 eV or more for holes, were 0.5 eV too low on average. About a fifth of the library was added after this comparison: most of its magnets, ordered alloys and semimetals, every crystal of over 24 atoms, and those with Pr, Nd or a noble gas. Eleven electron barriers with those metals, seven of them Cr's, were then 0.77 eV off, or 0.43 without Cr on BN, which was 2.2 eV too low. Three more were stopped unfinished.", "properties": {"electron barrier": {"bar": "missed, with an error in a change of substrate of 0.63 eV, against a bar of 0.40 and 1.31 for predicting no change", "least_change_taken_as_resolved": "0.65 eV"}, "hole barrier": {"bar": "missed, with an error in a change of substrate of 0.80 eV, against a bar of 0.40 and 1.71 for predicting no change", "least_change_taken_as_resolved": "0.8 eV"}}, "failed": {"a barrier's change between two metals on one substrate": "an error of 0.44 eV, against a bar of 0.40 and 0.38 for predicting no change", "work of separation": "an error in a change of 1.04 J/m², against a bar of 0.45 and 0.54 for predicting no change"}}, "warnings": ["Nothing tests how far the two crystals would react in time, or whether this interface could be grown. Other faces, endings or oxygen contents can give very different values."], "caution": "Some of these results are doubtful; see the notes after them.", "substrate": {"formula": "La2O2Te", "space_group": "I4/mmm", "lattice_lengths_A": [4.113, 4.113, 13.07], "face": "(101)", "cells_in_the_ending": 1, "outer_planes_before_relaxing": "La, O at 0.4 Å, Te at 1.3 Å, O at 2.3 Å", "on_the_relaxed_bare_face": "each element's outermost atom lies at a depth of 0.0 Å for La, 0.1 Å for O and 1.1 Å for Te", "hse06_gap_eV": 2.62, "r2scan_rvv10_gap_without_spin_orbit_coupling_eV": 2.46, "spin_orbit_coupling_included": true, "bare_ionisation_energy_eV": 2.98, "bare_electron_affinity_eV": 0.37}, "film": {"formula": "TaC", "space_group": "Fm-3m", "lattice_lengths_A": [4.455, 4.455, 4.455], "face": "(100)", "cells_in_the_ending": 1, "outer_planes_before_relaxing": "TaC, TaC at 2.2 Å", "on_the_relaxed_bare_face": "each element's outermost atom lies at a depth of 0.0 Å for C and 0.2 Å for Ta", "note": "The lattice lengths are the unstrained crystal's, and the bare levels the strained film's.", "bare_work_function_eV": 3.67}, "fit": "11 cells of TaC(100) on 4 of La₂O₂Te(101), with [013] along [1-1-1], in 112.7 Å² and 232 atoms; the film is strained by +3.0% and +0.2% in the plane and −0.2% along its normal", "values": {"electron_barrier_eV": 1.8, "hole_barrier_eV": 0.82, "work_of_separation_J_per_m2": 0.75, "shortest_distance_across_A": 1.95, "interface_dipole_eV": 1.51}, "standard_errors": {}, "definitions": {"electron_barrier_eV": "The substrate's conduction edge less the Fermi level.", "hole_barrier_eV": "The Fermi level less the substrate's valence edge.", "work_of_separation_J_per_m2": "The energy to part the interface into two relaxed slabs, with the film still strained.", "shortest_distance_across_A": "The shortest distance between an atom of the substrate and one of the film.", "interface_dipole_eV": "How far joining raises the film's levels against the substrate's, from where a common vacuum level puts them."}, "search": ["the learned potential PET-MAD, with D3's dispersion, relaxed 32 placings, and has a work of separation of 0.70 J/m² for this one", "La₂O₂Te ends, before relaxing and in one cell of its face, in La, O at 0.4 Å, Te at 1.3 Å, O at 2.3 Å", "TaC ends, before relaxing and in one cell of its face, in TaC, TaC at 2.2 Å"], "other_endings": [], "bonding": "shortest distance across 1.95 Å (Ta–O, the film's atom first); contacts within 1.17 times their covalent radii and 0.7 Å of both atoms' shortest: Ta–O 0.9 per nm² at 1.95 Å, C–La 3.5 per nm² at 2.85–3.28 Å, Ta–La 5.3 per nm² at 3.30–3.92 Å", "structure": {"cell_A": [[2.056, 6.851, 0.0], [-14.396, 6.851, 0.0], [0.0, 0.0, 46.08]], "symbols": "La O Te O La La O Te O La La O Te O La La O Te O La La O Te O La La O Te O La La O Te O La La O Te O La La O Te O La La O Te O La La O Te O La La O Te O La La O Te O La La O Te O La La O Te O La La O Te O La La O Te O La La O Te O La La O Te O La La O Te O La Ta C Ta C Ta C Ta C Ta C Ta C Ta C Ta C Ta C Ta C Ta C Ta C Ta C Ta C Ta C Ta C Ta C Ta C Ta C Ta C Ta C Ta C Ta C Ta C Ta C Ta C Ta C Ta C Ta C Ta C Ta C Ta C Ta C Ta C Ta C Ta C Ta C Ta C Ta C Ta C Ta C Ta C Ta C Ta C Ta C Ta C Ta C Ta C Ta C Ta C Ta C Ta C Ta C Ta C Ta C Ta C Ta C Ta C Ta C Ta C Ta C Ta C Ta C Ta C Ta C Ta C", "substrate_atoms": 100, "positions_from_the_learned_potential_A": [[-10.28, 7.26, 7.05], [-8.23, 8.26, 7.19], [-10.28, 11.66, 8.11], [-10.28, 7.98, 9.15], [-8.23, 9.15, 9.4], [-10.28, 6.24, 10.78], [-8.23, 7.43, 11.09], [-10.28, 10.55, 12.06], [-10.28, 6.82, 13.04], [-8.23, 7.96, 13.4], [-10.28, 5.06, 14.64], [-12.34, 6.2, 15.0], [-10.28, 9.32, 15.98], [-10.28, 5.59, 16.96], [-12.34, 6.73, 17.32], [-8.23, 10.68, 18.57], [-10.28, 11.82, 18.92], [-10.28, 8.09, 19.9], [-8.27, 11.21, 20.89], [-10.28, 12.38, 21.2], [-8.28, 9.47, 22.6], [-10.45, 10.65, 22.87], [-10.31, 7.01, 23.82], [-8.27, 10.41, 24.67], [-10.22, 11.54, 25.0], [-6.17, 7.26, 7.05], [-4.11, 8.26, 7.19], [-8.23, 4.81, 8.11], [-6.17, 7.98, 9.15], [-4.11, 9.15, 9.4], [-6.17, 6.24, 10.78], [-4.11, 7.43, 11.09], [-6.17, 10.55, 12.06], [-6.17, 6.82, 13.04], [-4.11, 7.96, 13.4], [-6.17, 5.06, 14.64], [-8.23, 6.2, 15.0], [-6.17, 9.32, 15.98], [-6.17, 5.59, 16.96], [-8.23, 6.73, 17.32], [-6.17, 3.83, 18.57], [-8.23, 4.97, 18.92], [-6.17, 8.09, 19.9], [-6.17, 4.36, 20.86], [-8.22, 5.51, 21.22], [-4.1, 9.45, 22.54], [-6.19, 10.61, 22.78], [-6.19, 6.91, 23.84], [-6.16, 3.43, 24.64], [-8.21, 4.4, 24.96], [-0.0, 0.4, 7.05], [-12.34, 8.26, 7.19], [0.0, 4.81, 8.11], [0.0, 1.13, 9.15], [-12.34, 9.15, 9.4], [-12.34, 13.09, 10.78], [-12.34, 7.43, 11.09], [-0.0, 3.7, 12.06], [-12.34, 13.67, 13.04], [-12.34, 7.96, 13.4], [-12.34, 11.91, 14.64], [-0.0, 6.2, 15.0], [0.0, 2.47, 15.98], [-12.34, 12.44, 16.96], [0.0, 6.73, 17.32], [-12.34, 10.68, 18.57], [-0.0, 4.97, 18.92], [0.0, 1.23, 19.9], [-12.34, 11.2, 20.83], [0.0, 5.55, 21.2], [-12.35, 9.43, 22.38], [0.15, 3.82, 22.86], [0.03, 0.19, 23.87], [-12.34, 10.82, 25.75], [-0.06, 4.77, 25.0], [-2.06, 7.26, 7.05], [-2.06, 1.4, 7.19], [-4.11, 4.81, 8.11], [-2.06, 7.98, 9.15], [-2.06, 2.3, 9.4], [-2.06, 6.24, 10.78], [-0.0, 7.43, 11.09], [-4.11, 3.7, 12.06], [-2.06, 6.82, 13.04], [-2.06, 1.11, 13.4], [-2.06, 5.06, 14.64], [-4.11, 6.2, 15.0], [-4.11, 2.47, 15.98], [-2.06, 5.59, 16.96], [-4.11, 6.73, 17.32], [-2.06, 3.83, 18.57], [-4.11, 4.97, 18.92], [-2.06, 8.09, 19.9], [-2.01, 4.37, 20.89], [-4.12, 5.52, 21.21], [-2.0, 2.67, 22.63], [-4.07, 3.78, 22.79], [-2.08, 7.02, 23.89], [-1.99, 3.58, 24.74], [-4.13, 4.48, 24.97], [-3.51, 7.81, 38.82], [-5.38, 9.06, 39.03], [-4.27, 2.82, 36.7], [-3.52, 7.81, 36.77], [-3.52, 7.81, 34.53], [-1.65, 6.56, 34.53], [-4.26, 2.82, 32.31], [-3.51, 7.8, 32.35], [-3.52, 7.8, 30.18], [-4.26, 2.82, 30.11], [-4.31, 2.79, 28.08], [-3.53, 7.82, 27.85], [-6.69, 7.19, 38.82], [-8.56, 8.43, 39.03], [-5.39, 9.05, 36.7], [-6.7, 7.19, 36.77], [-6.7, 7.18, 34.53], [-4.83, 5.94, 34.53], [-5.38, 9.06, 32.32], [-6.7, 7.19, 32.36], [-6.69, 7.22, 30.2], [-5.37, 9.07, 30.1], [-5.39, 9.05, 28.06], [-6.69, 7.22, 27.86], [0.22, 5.32, 38.82], [-1.65, 6.56, 39.03], [-0.53, 0.33, 36.7], [0.22, 5.32, 36.77], [0.22, 5.32, 34.53], [-12.31, 10.92, 34.53], [-0.54, 0.31, 32.28], [0.22, 5.31, 32.31], [0.26, 5.27, 30.08], [-0.51, 0.33, 30.05], [-0.49, 0.36, 27.99], [0.18, 5.3, 27.75], [-2.95, 4.7, 38.82], [-4.82, 5.94, 39.03], [-1.65, 6.56, 36.7], [-2.96, 4.69, 36.77], [-2.96, 4.69, 34.53], [-1.09, 3.45, 34.53], [-1.64, 6.56, 32.3], [-2.96, 4.69, 32.33], [-2.97, 4.71, 30.13], [-1.64, 6.53, 30.07], [-1.67, 6.59, 28.01], [-2.99, 4.69, 27.79], [-6.13, 4.08, 38.82], [-8.0, 5.32, 39.03], [-4.83, 5.94, 36.7], [-6.14, 4.07, 36.77], [-6.14, 4.07, 34.53], [-4.27, 2.82, 34.53], [-4.83, 5.94, 32.31], [-6.13, 4.07, 32.35], [-6.12, 4.08, 30.17], [-4.84, 5.95, 30.11], [-4.84, 5.99, 28.07], [-6.13, 4.09, 27.81], [-10.43, 9.68, 38.82], [-12.3, 10.92, 39.03], [-9.13, 11.54, 36.7], [-10.44, 9.68, 36.77], [-10.44, 9.68, 34.53], [-8.57, 8.43, 34.53], [-9.15, 11.54, 32.31], [-10.45, 9.68, 32.33], [-10.5, 9.72, 30.13], [-9.11, 11.56, 30.1], [-9.03, 11.56, 28.09], [-10.4, 9.67, 27.79], [-13.61, 9.06, 38.82], [-1.08, 3.45, 39.03], [-12.31, 10.92, 36.7], [-13.61, 9.05, 36.77], [-13.61, 9.05, 34.53], [-11.75, 7.81, 34.53], [-12.31, 10.92, 32.31], [-13.62, 9.04, 32.32], [-13.57, 9.12, 30.12], [-12.32, 10.91, 30.02], [-12.34, 10.85, 27.71], [-13.64, 9.02, 27.8], [-2.39, 1.58, 38.82], [-4.26, 2.83, 39.03], [-1.09, 3.45, 36.7], [-2.4, 1.58, 36.77], [-2.4, 1.58, 34.53], [-0.53, 0.33, 34.53], [-1.07, 3.45, 32.3], [-2.39, 1.58, 32.34], [-2.4, 1.53, 30.15], [-1.12, 3.43, 30.07], [-1.19, 3.39, 28.03], [-2.42, 1.56, 27.84], [-9.87, 6.57, 38.82], [-11.74, 7.81, 39.03], [-8.57, 8.43, 36.7], [-9.87, 6.56, 36.77], [-9.88, 6.56, 34.53], [-8.01, 5.32, 34.53], [-8.58, 8.44, 32.31], [-9.88, 6.56, 32.35], [-9.86, 6.6, 30.18], [-8.58, 8.46, 30.09], [-8.57, 8.44, 28.04], [-9.84, 6.57, 27.85], [-10.99, 12.79, 38.82], [-0.52, 0.34, 39.03], [-11.74, 7.81, 36.7], [-11.0, 12.79, 36.77], [-11.0, 12.79, 34.53], [-9.13, 11.54, 34.53], [-11.75, 7.83, 32.29], [-11.0, 12.8, 32.31], [-11.06, 12.69, 30.1], [-11.76, 7.79, 30.07], [-11.72, 7.78, 28.02], [-10.95, 12.78, 27.78], [-7.25, 10.3, 38.82], [-9.12, 11.55, 39.03], [-8.01, 5.32, 36.7], [-7.26, 10.3, 36.77], [-7.26, 10.3, 34.53], [-5.39, 9.05, 34.53], [-8.01, 5.33, 32.33], [-7.26, 10.31, 32.35], [-7.24, 10.29, 30.17], [-7.99, 5.33, 30.13], [-7.96, 5.38, 28.12], [-7.22, 10.32, 27.82]], "relaxed_positions_A": [[-10.28, 7.26, 7.05], [-8.23, 8.26, 7.19], [-10.28, 11.66, 8.11], [-10.28, 7.98, 9.15], [-8.23, 9.15, 9.4], [-10.28, 6.24, 10.78], [-8.23, 7.43, 11.09], [-10.28, 10.55, 12.06], [-10.28, 6.82, 13.04], [-8.23, 7.96, 13.4], [-10.28, 5.06, 14.64], [-12.34, 6.2, 15.0], [-10.28, 9.32, 15.98], [-10.28, 5.59, 16.96], [-12.34, 6.73, 17.32], [-8.23, 10.68, 18.57], [-10.28, 11.82, 18.92], [-10.28, 8.09, 19.9], [-8.27, 11.21, 20.9], [-10.28, 12.37, 21.21], [-8.27, 9.48, 22.61], [-10.44, 10.64, 22.88], [-10.31, 7.02, 23.83], [-8.27, 10.41, 24.72], [-10.23, 11.54, 24.99], [-6.17, 7.26, 7.05], [-4.11, 8.26, 7.19], [-8.23, 4.81, 8.11], [-6.17, 7.98, 9.15], [-4.11, 9.15, 9.4], [-6.17, 6.24, 10.78], [-4.11, 7.43, 11.09], [-6.17, 10.55, 12.06], [-6.17, 6.82, 13.04], [-4.11, 7.96, 13.4], [-6.17, 5.06, 14.64], [-8.23, 6.2, 15.0], [-6.17, 9.32, 15.98], [-6.17, 5.59, 16.96], [-8.23, 6.73, 17.32], [-6.17, 3.83, 18.57], [-8.23, 4.97, 18.92], [-6.17, 8.09, 19.9], [-6.16, 4.36, 20.88], [-8.22, 5.52, 21.22], [-4.1, 9.46, 22.58], [-6.19, 10.61, 22.8], [-6.17, 6.93, 23.83], [-6.17, 3.46, 24.7], [-8.21, 4.46, 24.96], [-0.0, 0.4, 7.05], [-12.34, 8.26, 7.19], [0.0, 4.81, 8.11], [0.0, 1.13, 9.15], [-12.34, 9.15, 9.4], [-12.34, 13.09, 10.78], [-12.34, 7.43, 11.09], [0.0, 3.7, 12.06], [-12.34, 13.67, 13.04], [-12.34, 7.96, 13.4], [-12.34, 11.91, 14.64], [0.0, 6.2, 15.0], [0.0, 2.47, 15.98], [-12.34, 12.44, 16.96], [0.0, 6.73, 17.32], [-12.34, 10.68, 18.57], [0.0, 4.97, 18.92], [0.0, 1.23, 19.9], [-12.34, 11.2, 20.85], [0.0, 5.55, 21.21], [-12.35, 9.41, 22.37], [0.15, 3.81, 22.89], [0.02, 0.2, 23.88], [-12.33, 10.81, 25.81], [-0.04, 4.77, 25.02], [-2.06, 7.26, 7.05], [-2.06, 1.4, 7.19], [-4.11, 4.81, 8.11], [-2.06, 7.98, 9.15], [-2.06, 2.3, 9.4], [-2.06, 6.24, 10.78], [-0.0, 7.43, 11.09], [-4.11, 3.7, 12.06], [-2.06, 6.82, 13.04], [-2.06, 1.11, 13.4], [-2.06, 5.06, 14.64], [-4.11, 6.2, 15.0], [-4.11, 2.47, 15.98], [-2.06, 5.59, 16.96], [-4.11, 6.73, 17.32], [-2.06, 3.83, 18.57], [-4.11, 4.97, 18.92], [-2.06, 8.09, 19.9], [-2.01, 4.36, 20.91], [-4.11, 5.52, 21.22], [-1.99, 2.67, 22.66], [-4.06, 3.78, 22.82], [-2.06, 7.03, 23.95], [-1.97, 3.57, 24.83], [-4.11, 4.5, 24.99], [-3.53, 7.79, 38.85], [-5.4, 9.03, 39.06], [-4.28, 2.8, 36.73], [-3.54, 7.79, 36.8], [-3.54, 7.79, 34.56], [-1.67, 6.54, 34.56], [-4.29, 2.79, 32.33], [-3.53, 7.78, 32.37], [-3.54, 7.79, 30.19], [-4.28, 2.8, 30.13], [-4.33, 2.78, 28.08], [-3.55, 7.79, 27.89], [-6.71, 7.17, 38.85], [-8.58, 8.41, 39.06], [-5.41, 9.03, 36.73], [-6.71, 7.16, 36.8], [-6.72, 7.16, 34.56], [-4.85, 5.92, 34.56], [-5.41, 9.04, 32.33], [-6.71, 7.17, 32.38], [-6.7, 7.18, 30.2], [-5.4, 9.04, 30.13], [-5.4, 9.04, 28.07], [-6.71, 7.18, 27.91], [0.21, 5.3, 38.85], [-1.66, 6.54, 39.06], [-0.54, 0.31, 36.73], [0.2, 5.3, 36.8], [0.2, 5.29, 34.56], [-12.32, 10.9, 34.56], [-0.54, 0.3, 32.3], [0.2, 5.29, 32.34], [0.22, 5.26, 30.09], [-0.54, 0.31, 30.07], [-0.52, 0.32, 27.99], [0.16, 5.28, 27.81], [-2.97, 4.68, 38.85], [-4.84, 5.92, 39.06], [-1.67, 6.54, 36.73], [-2.97, 4.67, 36.8], [-2.98, 4.67, 34.56], [-1.11, 3.43, 34.56], [-1.65, 6.54, 32.31], [-2.97, 4.67, 32.36], [-2.98, 4.68, 30.15], [-1.66, 6.53, 30.1], [-1.7, 6.57, 28.02], [-3.02, 4.66, 27.84], [-6.15, 4.05, 38.85], [-8.02, 5.3, 39.06], [-4.84, 5.92, 36.73], [-6.15, 4.05, 36.8], [-6.15, 4.05, 34.56], [-4.29, 2.8, 34.56], [-4.84, 5.92, 32.33], [-6.15, 4.05, 32.37], [-6.15, 4.05, 30.19], [-4.85, 5.92, 30.14], [-4.87, 5.96, 28.09], [-6.16, 4.07, 27.86], [-10.45, 9.66, 38.85], [-12.32, 10.9, 39.06], [-9.14, 11.52, 36.73], [-10.45, 9.66, 36.8], [-10.45, 9.65, 34.56], [-8.59, 8.41, 34.56], [-9.16, 11.52, 32.32], [-10.46, 9.66, 32.36], [-10.5, 9.68, 30.14], [-9.14, 11.53, 30.13], [-9.09, 11.52, 28.1], [-10.42, 9.65, 27.86], [-13.63, 9.04, 38.85], [-1.1, 3.43, 39.06], [-12.32, 10.9, 36.73], [-13.63, 9.03, 36.8], [-13.63, 9.03, 34.56], [-11.76, 7.79, 34.56], [-12.34, 10.9, 32.33], [-13.64, 9.03, 32.35], [-13.59, 9.06, 30.12], [-12.33, 10.89, 30.07], [-12.35, 10.84, 27.76], [-13.66, 9.0, 27.86], [-2.41, 1.56, 38.85], [-4.28, 2.81, 39.06], [-1.11, 3.43, 36.73], [-2.41, 1.56, 36.8], [-2.42, 1.56, 34.56], [-0.55, 0.31, 34.56], [-1.11, 3.42, 32.3], [-2.41, 1.56, 32.36], [-2.41, 1.52, 30.15], [-1.12, 3.41, 30.09], [-1.21, 3.38, 28.02], [-2.45, 1.54, 27.88], [-9.89, 6.55, 38.85], [-11.76, 7.79, 39.06], [-8.58, 8.41, 36.73], [-9.89, 6.54, 36.8], [-9.89, 6.54, 34.56], [-8.02, 5.29, 34.56], [-8.6, 8.41, 32.32], [-9.9, 6.54, 32.37], [-9.89, 6.58, 30.18], [-8.59, 8.43, 30.12], [-8.56, 8.41, 28.05], [-9.86, 6.54, 27.89], [-11.01, 12.77, 38.85], [-0.54, 0.31, 39.06], [-11.76, 7.79, 36.73], [-11.01, 12.77, 36.8], [-11.02, 12.77, 34.56], [-9.15, 11.52, 34.56], [-11.76, 7.8, 32.3], [-11.02, 12.77, 32.34], [-11.07, 12.73, 30.12], [-11.77, 7.77, 30.09], [-11.72, 7.76, 28.02], [-10.97, 12.77, 27.83], [-7.27, 10.28, 38.85], [-9.14, 11.53, 39.06], [-8.02, 5.29, 36.73], [-7.27, 10.28, 36.8], [-7.28, 10.28, 34.56], [-5.41, 9.03, 34.56], [-8.02, 5.31, 32.34], [-7.28, 10.28, 32.37], [-7.26, 10.27, 30.18], [-8.02, 5.31, 30.16], [-8.0, 5.33, 28.13], [-7.25, 10.3, 27.88]], "largest_force_eV_per_A": 0.062}, "notes_on_the_results": {"known_limit": "Against measurements of liquid metals on crystals with a gap, this method's works of separation did worse than predicting no change. They are those of ideal, clean faces, and can be many times the measured ones, above all on diamond, SiC and nitrides. Our DFT code often warns that a k-mesh, which is shifted off Γ, lacks the crystal's symmetry. For 107 bulk crystals with that warning, the HSE06 gaps were within 0.1 eV of VASP's. Its effect on the slabs is untested. ", "warnings": ["The joined cell has rearranged, moving an atom of O in La₂O₂Te by 1.3 Å, and another search could end elsewhere."]}, "run_times": ["structure search with the learned potential PET-MAD and D3 (232 atoms): 386 s on 16 vCPUs (AMD EPYC).", "r²SCAN+rVV10 potentials and edges of a bulk crystal in our DFT code (5 atoms): 6 s on 16 vCPUs (AMD EPYC).", "HSE06 band edges of a bulk crystal in our DFT code (5 atoms): 17 s on 16 vCPUs (Intel Xeon).", "r²SCAN+rVV10 relaxation of a slab in our DFT code, 3 runs (100 to 232 atoms): 100 to 1,257 s each on 16 vCPUs (AMD EPYC, Intel Xeon).", "r²SCAN+rVV10 single point of a slab in our DFT code (232 atoms): 332 s on 60 vCPUs (Intel Xeon).", "r²SCAN+rVV10 single point of a slab in our DFT code, 2 runs (100 to 132 atoms): 50 to 152 s each on 16 vCPUs (AMD EPYC, Intel Xeon)."]}